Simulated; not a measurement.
{"property": "how strain changes a point defect's energies", "host": "β-Ga2O3", "formula": "Ga2O3", "defect": "Fe on a site of Ga paired with Si on a site of Ga", "symbol": "Fe_Ga–Si_Ga", "method": "Plane-wave PAW DFT, in a supercell of 170 sites with one k-point away from Γ, Gaussian smearing of 0.01 eV and no symmetry, at 0 K and without vibrations, dispersion or spin–orbit coupling. Each charge starts from its own lowest site, structure and spin, which a search of many sites, rebonded shapes and random moves had found in r²SCAN and HSE06, without strain and with an older build. HSE06 relaxed the atoms to 0.005 eV/Å without strain, and to 0.01 at each strain of the series. DD-r²SCAN and r²SCAN each moved the atoms again, without strain. Each method has its own lattice and elastic constants, and its cutoff's middle is 510 eV in HSE06, 570 eV in DD-r²SCAN and 570 eV in r²SCAN. DD-r²SCAN is a dielectric-dependent global hybrid on r²SCAN, whose 26.5% of exact exchange is the inverse of r²SCAN's optical permittivity. G₀W₀ gives only the slope of the host's gap, on r²SCAN's orbitals and lattice and among 4×2×2 k-points, and warned that its gap or screening isn't converged. Each relaxed cell was searched for lower electronic states, with an open shell's net spin held. A strained one starts from the unstrained structure and magnetic order, so another form may come lower under strain. Dipoles come from the stress less the perfect supercell's, averaged over the defect's own symmetry. Charged formation energies have Kumagai and Oba's correction, with r²SCAN's static permittivity and its slope in the strain. Their dipoles take the band edge's own slope, in place of the program's estimated offset.", "known_error": "Against measurements, and as a share of their mean size, HSE06 missed the volumes of 12 dopants in Si, Ge, GaAs and diamond by 20% on average, the pressure shifts of 16 levels in Si, Ge, GaAs and InP by 19%, and the traceless dipoles of 6 defects in Si and diamond by 26%, with every clear sign right. Most of those levels' shifts are largely the band's own. No other host was checked, and so no oxide or nitride.", "definitions": "Strain and stress are positive in tension. The conventional cell's a lies along x and its b in the plane of x and y, and tensors are listed as xx, yy, zz, yz, xz and xy. The elastic dipole is minus the formation energy's slope in the strain, with the atoms' chemical potentials fixed. The relaxation volume is that energy's slope in the pressure, where 1 Å³ is 6.24 meV/GPa. It's the crystal's change of volume at a fixed number of sites. An atom's listed neighbours are only its nearest, and may leave out bonds that are over about a tenth longer. A charged defect's values depend on where its electrons go, and have the Fermi level tied to the valence band's top unless they name the conduction band. Where a strain splits either edge, dipoles and slopes take its mean, while the series takes the highest valence state and the lowest conduction one. Under biaxial strain the crystal is a film on the named plane with a free face, and under uniaxial stress a bar along the named direction with free sides, both by linear elasticity. The values hold only for the printed form and its copies under the host's symmetry. Any form on an unlike site or along an unlike bond wasn't strained, though it can lie close in energy and have slopes of the other sign.", "notes": ["At the charge +2: In the search this pair lay above its separated parts at every Fermi level, so it isn't bound, and would last only while they can't move.", "All the methods share a supercell and k-point that needn't have the host's symmetry. Where an unpaired electron has nearly equal orbitals to choose from, that can pick one or turn the dipole."], "host_crystal": {"space_group": "C2/m", "a_b_c_Å": {"HSE06": [12.279, 3.042, 5.808], "DD-r²SCAN": [12.163, 3.017, 5.77], "r²SCAN": [12.256, 3.04, 5.809]}, "β_in_HSE06_degrees": 103.8, "volume_per_atom_Å3": {"HSE06": 10.53, "DD-r²SCAN": 10.28, "r²SCAN": 10.51}, "bulk_modulus_GPa": {"HSE06": 181, "DD-r²SCAN": 197, "r²SCAN": 181}, "elastic_constants_in_HSE06_GPa": {"C11": 246, "C12": 127, "C13": 135, "C15": -19, "C22": 357, "C23": 81, "C25": 14, "C33": 358, "C35": 8, "C44": 52, "C46": 18, "C55": 76, "C66": 99}, "band_gap_eV": {"HSE06": 4.19, "DD-r²SCAN": 5.74, "r²SCAN": 3.02}, "gap_under_pressure_meV_per_GPa": {"HSE06": 46.3, "DD-r²SCAN": 44.7, "r²SCAN": 45.0, "G₀W₀": 53.8}, "dipole_to_add_per_unit_charge_for_the_conduction_band_in_HSE06_eV": [8.4, 7.8, 9.0, 0.0, -0.6, 0.0]}, "states": [{"charge": 2, "net_spin_μB": 4, "structure_in_HSE06": {"point_group_within_0.04_Å": "1", "in_words": "One Si has 4 O at 1.64 to 1.66 Å, and lies on a site of Ga, which in the perfect crystal has 4 neighbours at a mean 1.84 Å. One Fe has 5 O at 1.83 to 1.94 Å, and lies on a site of Ga, which in the perfect crystal has 6 neighbours at a mean 2.00 Å. The largest moments, in μB, are 3.53 on Fe and 0.21 on O.", "nearest_atoms_Å": ["Fe 0.75 -0.80 -1.38", "Si -0.76 0.80 1.37", "O -0.33 0.79 2.96", "O -1.63 -0.56 1.07", "O -1.65 2.16 1.10", "O 0.48 0.83 0.27", "O 1.00 0.67 -2.43", "O -1.09 -0.77 -1.66", "O 2.54 -0.71 -0.76", "O 0.58 -2.16 -0.01", "O 1.09 -2.30 -2.56"]}, "Bader_charges_and_volumes_in_HSE06": "Si +3.29 e and 2.9 Å³; Fe +2.03 e and 7.0 Å³; the perfect host's Ga +2.01 e and 7.7 Å³; the perfect host's O -1.34 e and 12.4 Å³", "elastic_dipole_eV": {"HSE06": [-7.0, -4.9, -5.4, 3.0, 1.0, 0.3], "r²SCAN": [-7.2, -5.1, -5.2, 2.8, 0.7, 0.3]}, "relaxation_volume_Å3": {"HSE06": -5.2, "DD-r²SCAN": -4.8, "r²SCAN": -5.4}, "relaxation_volume_with_the_Fermi_level_at_the_conduction_band_Å3": {"HSE06": 9.6, "DD-r²SCAN": 9.5, "r²SCAN": 9.1}, "slopes_of_the_formation_energy": {"meV_per_%_of_biaxial_strain": {"(0 0 1)": {"HSE06": 85, "DD-r²SCAN": 80, "r²SCAN": 89}}, "meV_per_%_of_strain_under_uniaxial_stress": {"[1 0 0]": {"HSE06": 35, "DD-r²SCAN": 35, "r²SCAN": 38}}}}, {"charge": 1, "net_spin_μB": 5, "structure_in_HSE06": {"point_group_within_0.04_Å": "m", "in_words": "One Si has 4 O at 1.64 to 1.65 Å, and lies on a site of Ga, which in the perfect crystal has 4 neighbours at a mean 1.84 Å. One Fe has 6 O at 1.95 to 2.12 Å, and lies on a site of Ga, which in the perfect crystal has 6 neighbours at a mean 2.00 Å. The largest moments, in μB, are 4.24 on Fe, 0.14 on O, 0.14 on O and 0.12 on O.", "nearest_atoms_Å": ["Si 1.62 0.00 -0.29", "Fe -1.63 0.00 0.29", "O 1.20 0.00 -1.88", "O 2.51 1.36 -0.02", "O 0.41 0.00 0.83", "O 2.51 -1.37 -0.03", "O -3.57 0.00 0.00", "O -1.30 1.55 -0.84", "O -1.30 -1.55 -0.84", "O -1.74 -1.52 1.76", "O -1.75 1.52 1.76"]}, "Bader_charges_and_volumes_in_HSE06": "Si +3.29 e and 2.9 Å³; Fe +1.98 e and 7.5 Å³", "elastic_dipole_eV": {"HSE06": [-2.3, -3.4, -4.1, 0.0, 1.3, 0.0], "DD-r²SCAN": [-2.3, -3.0, -4.3, 0.0, 1.4, 0.0], "r²SCAN": [-2.5, -3.4, -4.1, 0.0, 1.1, 0.0]}, "relaxation_volume_Å3": {"HSE06": -2.8, "DD-r²SCAN": -2.4, "r²SCAN": -2.8}, "relaxation_volume_with_the_Fermi_level_at_the_conduction_band_Å3": {"HSE06": 4.7, "DD-r²SCAN": 4.7, "r²SCAN": 4.4}, "slopes_of_the_formation_energy": {"meV_per_%_of_biaxial_strain": {"(0 0 1)": {"HSE06": 31, "DD-r²SCAN": 24, "r²SCAN": 31}}, "meV_per_%_of_strain_under_uniaxial_stress": {"[1 0 0]": {"HSE06": -4, "DD-r²SCAN": -4, "r²SCAN": -2}}}}, {"charge": 0, "net_spin_μB": 4, "structure_in_HSE06": {"point_group_within_0.04_Å": "1", "in_words": "One Fe has 6 O at 2.05 to 2.21 Å, and lies on a site of Ga, which in the perfect crystal has 6 neighbours at a mean 2.00 Å. One Si has 4 O at 1.63 to 1.66 Å, and lies on a site of Ga, which in the perfect crystal has 4 neighbours at a mean 1.84 Å. The largest moments, in μB, are 3.64 on Fe.", "nearest_atoms_Å": ["Fe -1.47 -0.76 -0.32", "Si 1.46 0.76 0.32", "O 0.61 -0.60 0.06", "O 1.88 0.77 1.91", "O 0.57 2.12 0.05", "O 2.68 0.77 -0.81", "O -1.86 -2.39 0.87", "O -1.88 0.86 0.88", "O -3.44 -0.78 -1.08", "O -1.33 0.87 -1.77", "O -1.33 -2.41 -1.78"]}, "Bader_charges_and_volumes_in_HSE06": "Fe +1.48 e and 9.2 Å³; Si +3.29 e and 2.9 Å³", "elastic_dipole_eV": {"HSE06": [0.7, 1.3, -1.6, 0.4, 1.5, 0.8], "DD-r²SCAN": [0.7, 1.9, -1.4, 0.5, 1.4, 0.8], "r²SCAN": [0.4, 1.5, -1.9, 0.3, 1.3, 0.6]}, "relaxation_volume_Å3": {"HSE06": 0.2, "DD-r²SCAN": 0.4, "r²SCAN": 0.1}, "slopes_of_the_formation_energy": {"meV_per_%_of_biaxial_strain": {"(0 0 1)": {"HSE06": -31, "DD-r²SCAN": -37, "r²SCAN": -33}}, "meV_per_%_of_strain_under_uniaxial_stress": {"[1 0 0]": {"HSE06": -13, "DD-r²SCAN": -11, "r²SCAN": -10}}}}], "levels": [{"transition": "(+2/+1)", "notes": ["These charges' lowest forms are different centres, on unlike sites, along unlike axes or with their parts exchanged. So this level and its shifts hold only if the defect can move from one to the other."], "above_the_valence_band_eV": {"HSE06": 0.4, "DD-r²SCAN": 0.7, "r²SCAN": 0.26}, "growth_of_its_distance_from_the_valence_band_meV_per_GPa": {"HSE06": 16, "DD-r²SCAN": 15, "r²SCAN": 16}, "growth_of_its_distance_from_the_conduction_band_meV_per_GPa": {"HSE06": 31, "DD-r²SCAN": 30, "r²SCAN": 29}}, {"transition": "(+1/0)", "notes": ["These charges' lowest forms are different centres, on unlike sites, along unlike axes or with their parts exchanged. So this level and its shifts hold only if the defect can move from one to the other."], "above_the_valence_band_eV": {"HSE06": 3.32, "DD-r²SCAN": 4.21, "r²SCAN": 2.77}, "growth_of_its_distance_from_the_valence_band_meV_per_GPa": {"HSE06": 19, "DD-r²SCAN": 18, "r²SCAN": 18}, "growth_of_its_distance_from_the_conduction_band_meV_per_GPa": {"HSE06": 28, "DD-r²SCAN": 27, "r²SCAN": 27}}], "agreement_of_the_methods": "Each of the defect's volumes and slopes has 3 methods. Of the 13 that aren't close to zero, they agree on every sign, and their range is a median 9% of the largest size. They agree on the order of the charges' volumes.", "series_in_HSE06": {"hydrostatic_pressure": {"volume_change_%": [-1.5, 0.0, 1.5], "pressure_GPa": [2.8, 0.0, -2.63], "band_gap_eV": [4.316, 4.19, 4.065], "charge_+2": {"change_in_formation_energy_meV": [-88, 0, 82], "the_same_at_the_conduction_band_meV": [164, 0, -169], "mean_distance_from_Si_to_its_4_nearest_O_Å": [1.644, 1.648, 1.651], "mean_distance_from_Fe_to_its_5_nearest_O_Å": [1.886, 1.893, 1.9]}, "charge_+1": {"change_in_formation_energy_meV": [-46, 0, 43], "the_same_at_the_conduction_band_meV": [79, 0, -82], "mean_distance_from_Si_to_its_4_nearest_O_Å": [1.645, 1.649, 1.652], "mean_distance_from_Fe_to_its_6_nearest_O_Å": [2.023, 2.032, 2.042]}, "charge_0": {"change_in_formation_energy_meV": [2, 0, -6], "mean_distance_from_Fe_to_its_6_nearest_O_Å": [2.11, 2.123, 2.135], "mean_distance_from_Si_to_its_4_nearest_O_Å": [1.642, 1.646, 1.649]}, "(+2/+1)_between_different_centres_above_the_valence_band_eV": [0.44, 0.399, 0.36], "(+1/0)_between_different_centres_above_the_valence_band_eV": [3.367, 3.318, 3.269]}, "biaxial_strain_on_(0 0 1)": {"strain_%": [-2.0, -1.0, 0.0, 1.0, 2.0], "stress_GPa": [-7.17, -3.62, 0.0, 3.62, 7.17], "volume_change_per_unit_strain": 1.39, "band_gap_eV": [4.386, 4.293, 4.19, 4.038, 3.861], "rise_of_the_valence_top_beyond_its_mean_slope_meV": [-2, -1, 0, 41, 98], "charge_+2": {"change_in_formation_energy_meV": [-173, -85, 0, 161, 345], "the_same_at_the_conduction_band_meV": [219, 120, 0, -144, -314], "mean_distance_from_Si_to_its_4_nearest_O_Å": [1.642, 1.645, 1.648, 1.651, 1.654], "mean_distance_from_Fe_to_its_5_nearest_O_Å": [1.88, 1.886, 1.893, 1.899, 1.906]}, "charge_+1": {"change_in_formation_energy_meV": [-58, -30, 0, 69, 152], "the_same_at_the_conduction_band_meV": [138, 73, 0, -83, -178], "mean_distance_from_Si_to_its_4_nearest_O_Å": [1.643, 1.646, 1.649, 1.652, 1.655], "mean_distance_from_Fe_to_its_6_nearest_O_Å": [2.013, 2.022, 2.032, 2.042, 2.052]}, "charge_0": {"change_in_formation_energy_meV": [53, 28, 0, -35, -79], "mean_distance_from_Fe_to_its_6_nearest_O_Å": [2.098, 2.11, 2.123, 2.136, 2.15], "mean_distance_from_Si_to_its_4_nearest_O_Å": [1.64, 1.643, 1.646, 1.649, 1.652]}, "(+2/+1)_between_different_centres_above_the_valence_band_eV": [0.513, 0.454, 0.399, 0.307, 0.206], "(+1/0)_between_different_centres_above_the_valence_band_eV": [3.429, 3.376, 3.318, 3.213, 3.087]}, "uniaxial_stress_along_[1 0 0]": {"strain_%": [-1.0, 0.0, 1.0], "stress_GPa": [-1.6, 0.0, 1.59], "volume_change_per_unit_strain": 0.39, "band_gap_eV": [4.221, 4.19, 4.157], "charge_+2": {"change_in_formation_energy_meV": [-36, 0, 35], "the_same_at_the_conduction_band_meV": [26, 0, -31], "mean_distance_from_Si_to_its_4_nearest_O_Å": [1.647, 1.648, 1.648], "mean_distance_from_Fe_to_its_5_nearest_O_Å": [1.89, 1.893, 1.895]}, "charge_+1": {"change_in_formation_energy_meV": [4, 0, -3], "the_same_at_the_conduction_band_meV": [35, 0, -36], "mean_distance_from_Si_to_its_4_nearest_O_Å": [1.648, 1.649, 1.649], "mean_distance_from_Fe_to_its_6_nearest_O_Å": [2.029, 2.032, 2.035]}, "charge_0": {"change_in_formation_energy_meV": [12, 0, -14], "mean_distance_from_Fe_to_its_6_nearest_O_Å": [2.119, 2.123, 2.126], "mean_distance_from_Si_to_its_4_nearest_O_Å": [1.646, 1.646, 1.646]}, "(+2/+1)_between_different_centres_above_the_valence_band_eV": [0.439, 0.399, 0.36], "(+1/0)_between_different_centres_above_the_valence_band_eV": [3.326, 3.318, 3.307]}}, "run_times": ["HSE06 relaxation and search for lower states of the perfect supercell, in the DFT code (170 atoms): 29 s on one H200.", "HSE06 relaxation and search for lower states, in the DFT code, 3 runs (170 atoms): 31 to 71 s each on one H100.", "HSE06 relaxations and searches for lower states under strain of the perfect supercell, in the DFT code, 2 runs (170 atoms): 53 to 57 s each on one H200.", "HSE06 relaxations and searches for lower states under strain of the perfect supercell, in the DFT code (170 atoms): 91 s on one H100.", "HSE06 relaxations and searches for lower states under strain, in the DFT code, 3 runs (170 atoms): 210 to 506 s each on one H100.", "DD-r²SCAN relaxation and search for lower states of the perfect supercell, in the DFT code (170 atoms): 42 s on one H200.", "DD-r²SCAN relaxation and search for lower states, in the DFT code, 3 runs (170 atoms): 43 to 92 s each on one H100.", "r²SCAN relaxation and search for lower states of the perfect supercell, in the DFT code (170 atoms): 139 s on 8 vCPUs (AMD EPYC).", "r²SCAN relaxation and search for lower states, in the DFT code, 3 runs (170 atoms): 364 to 978 s each on 8 vCPUs (AMD EPYC 9755)."]}